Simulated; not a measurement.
{"formula": "Li5AlS4", "space_group": "Pmmn", "property": "orbital make-up of the electronic states", "method": {"name": "r²SCAN, with Löwdin's projections of the states", "program": "our DFT code", "known_error": "In our tests on 61 crystals, our DFT code and VASP agreed within 0.05 eV on a centre and 1 point on a share nine times in ten, but another choice of orbitals often changes a share by 10 to 60% of itself, and typically moves a centre by 0.1 eV, or by 0.3 for an early metal's d and 0.7 for a metal's p."}, "notes": ["Our DFT code projects the states on free atoms' orbitals, made orthogonal by Löwdin's method, and our own script averages over energy, so counts and shares are approximate.", "A shell's centre is the mean energy of the middle 80% of its filled states, over all its element's atoms, and its marks are the means around their 10% and 90% points. Its count includes its share of the bonds, so a formally empty shell has one too.", "Energies are from the valence-band top, and states are counted down to −17 eV. A shell may have gaps between its marks, so its centre is a mean and needn't be a level. Weight in a distant band can pull a mark far out, and the centre too.", "The shares of the highest filled and the lowest empty state are means over any states that are degenerate with them. Those within 0.3 eV can differ, since a flatter band nearby can outweigh that state.", "The remaining notes are on the crystal's structure and ground state.", "The gap in r²SCAN is typically 20 to 30% too narrow, by our tests."], "caution": "Some of these results are doubtful; see the notes after them.", "values": {"filled_shells": {"Al 3p": {"electrons_per_atom": 1.7, "centre_eV": null, "lower_mark_eV": null, "upper_mark_eV": -1.8}, "S 3p": {"electrons_per_atom": 5.2, "centre_eV": -1.31, "lower_mark_eV": -3.1, "upper_mark_eV": -0.3}}, "shares_within_0.3_eV_of_the_valence_band_top_percent": {"S 3p": 97, "the rest": 2}, "shares_within_0.3_eV_of_the_conduction_band_bottom_percent": {"Al 3p": 38, "S 3p": 6, "the rest": 56}, "shares_of_the_highest_filled_state_percent": {"S 3p": 98, "the rest": 2}, "shares_of_the_lowest_empty_state_percent": {"Al 3p": 42, "S 3p": 5, "the rest": 53}}, "structure": {"origin_choice": 2, "cell": {"a": 7.789, "b": 7.933, "c": 5.795}, "sites": [["Li", "2a", 0.25, 0.25, 0.201], ["Li", "8g", 0.0093, 0.5402, 0.2531], ["Al", "2b", 0.25, 0.75, 0.7692], ["S", "4e", 0.25, 0.5121, 0.9817], ["S", "4f", 0.5064, 0.25, 0.4404]], "relaxed_in": "r²SCAN", "starting_structure": "a guess, made by putting other elements into another crystal's structure, and relaxing or resizing it with learned potentials"}, "ground_state": {"method": "r²SCAN", "program": "our DFT code", "energy_above_hull_meV_per_atom": 0, "magnetic_order": "none"}, "notes_on_the_results": {"notes": ["Part of Al 3p lies far down, among the s bands, which pull its lower mark down to −11.2 eV, and can pull its centre too, which comes out at −5.57 eV, so neither is given as a value.", "The rest of the states lies in shells that aren't named, such as most elements' outer s, or in no orbital, as between the atoms. At the conduction-band bottom it is so large that the named shells are a poor description. Most metals' empty p shells aren't projected on, so their neighbours' counts and shares take in part of that weight."]}, "run_times": {"this_property": ["Our DFT code, r²SCAN single point with density of states (20 atoms, 80 k-points, 490-point k-mesh for the density of states): 13 s on 16 vCPUs (Intel Xeon)."]}}